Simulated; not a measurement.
{"formula": "Ra2HOAt", "space_group": "C2/m", "property": "Bader charges", "method": {"name": "r²SCAN+rVV10, with Bader's analysis of the density", "program": "our DFT code", "known_error": "In our tests on over 100 crystals, our DFT code's and VASP's mean charges of an element differed by 0.01 e in the median, and by about 0.3 e at most, in perchlorates, where our DFT code's match a calculation with all the electrons."}, "notes": ["A Bader charge is not an oxidation state: in a salt it's usually smaller, and in an alloy it also counts how the atoms share the space.", "Our own script averages the atoms' charges, and gives any maximum of the density on a bond between two like atoms of a non-metal or metalloid to those atoms.", "The values leave out spin–orbit coupling.", "The remaining notes are on the crystal's structure and ground state.", "Nearly all the compounds of At and Ra from which the hull is built are copies of like elements' compounds, so a missing competing phase is likelier than usual.", "Spin–orbit coupling, left out unless a result names it, is strong in At. In our r²SCAN tests it raised four astatides' formation energies by 0.2 eV per At atom, lowered KAtF₄'s by as much, and narrowed the astatides' gaps by up to 0.9 eV.", "The gap in r²SCAN+rVV10 is typically 20 to 30% too narrow, by our tests."], "structure": {"cell": {"a": 14.638, "b": 4.487, "c": 10.971, "beta": 119}, "sites": [["Ra", "4i", 0.0395, 0, 0.3044], ["Ra", "4i", 0.3508, 0, 0.9445], ["O", "4i", 0.4667, 0, 0.825], ["H", "4i", 0.1488, 0, 0.9265], ["At", "4i", 0.3307, 0, 0.3615]], "relaxed_in": "r²SCAN+rVV10", "starting_structure": "a guess, made by putting other elements into another crystal's structure, with its cell estimated from like compounds, by learned potentials and a fit to DFT's volumes"}, "values": {"mean_charges_e": {"Ra": 1.49, "O": -1.49, "H": -0.72, "At": -0.78}, "mean_basin_volumes_Å3": {"Ra": 33.0, "O": 20.3, "H": 13.6, "At": 57.8}}, "ground_state": {"method": "r²SCAN+rVV10", "program": "our DFT code", "energy_above_hull_meV_per_atom": 0, "magnetic_order": "none"}, "run_times": {"this_property": ["Our DFT code, r²SCAN+rVV10 single point with Bader charges (10 atoms, 120 k-points): 64 s on 4 vCPUs (Intel Xeon)."]}}